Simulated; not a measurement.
{"series": "OH replaced by F, on β-Si₃N₄(0001) with 6.0 OH and 6.0 NH per nm²", "what_changes": "the coverage", "about": "These values are gathered from the members' own records, and the series may have further members that aren't given here. A pair of members is compared in the methods that have both. The methods disagree on it if two put it in opposite orders, each by more than any stated margin, and it's otherwise too close to tell if one is within that margin. Signs are counted likewise. A percentage is null where the mean size is within the margin. Agreement between methods doesn't show that they're right.", "quantities": [{"quantity": "the mean energy of OH(surface) + HF(g) → F(surface) + H₂O(g), in eV", "methods_and_checks": ["r²SCAN+rVV10, on the lowest structures that a search on learned potentials and DFT's relaxations found. A mean or a change counts from the starting surface. RPBE, rev-vdW-DF2 and HSE06 are single points on the r²SCAN+rVV10 structures and lattice, and of those only rev-vdW-DF2 has dispersion. The cell keeps the untreated lattice, so a modified layer can be strained. Energies have no zero-point, thermal or spin–orbit terms, and none is a barrier. These values haven't been checked against measurements. "], "members": [{"member": "0.7 per nm², or 1/3 for each (1×1) cell of the unreconstructed face", "note": "The added atoms lie on the surface, and break none of its back bonds. Its own record lists a doubt.", "r²SCAN+rVV10": -0.35, "RPBE": -0.42, "rev-vdW-DF2": -0.3, "HSE06": -0.36}, {"member": "2.0 per nm², or 1 for each (1×1) cell of the unreconstructed face", "note": "The added atoms lie on the surface, and break none of its back bonds. Its own record lists a doubt.", "r²SCAN+rVV10": -0.4, "RPBE": -0.48, "rev-vdW-DF2": -0.36, "HSE06": -0.42}, {"member": "4.0 per nm², or 2 for each (1×1) cell of the unreconstructed face", "note": "The added atoms lie on the surface, and break none of its back bonds. Its own record lists a doubt.", "r²SCAN+rVV10": -0.4, "RPBE": -0.47, "rev-vdW-DF2": -0.35, "HSE06": -0.41}, {"member": "6.0 per nm², or 3 for each (1×1) cell of the unreconstructed face", "note": "The added atoms lie on the surface, and break none of its back bonds. Its own record lists a doubt.", "r²SCAN+rVV10": -0.39, "RPBE": -0.46, "rev-vdW-DF2": -0.34, "HSE06": -0.41}], "agreement": {"margin": 0.03, "all methods": {"on_each_member's_sign": {"agree": 4, "disagree": 0}, "on_each_pair's_order": {"agree": 3, "disagree": 0, "too_close_to_tell": 3}}, "RPBE against r²SCAN+rVV10": {"on_each_member's_sign": {"agree": 4, "disagree": 0}, "on_each_pair's_order": {"agree": 3, "disagree": 0, "too_close_to_tell": 3}, "mean_difference": -0.0725, "mean_absolute_difference_as_percent_of_the_mean_size": 18.8, "mean_absolute_difference_in_changes_between_members_as_percent_of_their_mean_size": null}, "rev-vdW-DF2 against r²SCAN+rVV10": {"on_each_member's_sign": {"agree": 4, "disagree": 0}, "on_each_pair's_order": {"agree": 3, "disagree": 0, "too_close_to_tell": 3}, "mean_difference": 0.0475, "mean_absolute_difference_as_percent_of_the_mean_size": 12.3, "mean_absolute_difference_in_changes_between_members_as_percent_of_their_mean_size": null}, "HSE06 against r²SCAN+rVV10": {"on_each_member's_sign": {"agree": 4, "disagree": 0}, "on_each_pair's_order": {"agree": 3, "disagree": 0, "too_close_to_tell": 3}, "mean_difference": -0.015, "mean_absolute_difference_as_percent_of_the_mean_size": 3.9, "mean_absolute_difference_in_changes_between_members_as_percent_of_their_mean_size": null}}}, {"quantity": "the rise of the vacuum level over the slab's inside, in eV", "methods_and_checks": ["r²SCAN+rVV10, on the lowest structures that a search on learned potentials and DFT's relaxations found. A mean or a change counts from the starting surface. RPBE, rev-vdW-DF2 and HSE06 are single points on the r²SCAN+rVV10 structures and lattice, and of those only rev-vdW-DF2 has dispersion. The cell keeps the untreated lattice, so a modified layer can be strained. Energies have no zero-point, thermal or spin–orbit terms, and none is a barrier. These values haven't been checked against measurements. "], "members": [{"member": "0.7 per nm², or 1/3 for each (1×1) cell of the unreconstructed face", "note": "Its own record lists a doubt.", "r²SCAN+rVV10": -0.04, "RPBE": -0.04, "rev-vdW-DF2": -0.04, "HSE06": -0.04}, {"member": "2.0 per nm², or 1 for each (1×1) cell of the unreconstructed face", "note": "Its own record lists a doubt.", "r²SCAN+rVV10": -0.14, "RPBE": -0.13, "rev-vdW-DF2": -0.14, "HSE06": -0.13}, {"member": "4.0 per nm², or 2 for each (1×1) cell of the unreconstructed face", "note": "Its own record lists a doubt.", "r²SCAN+rVV10": -0.26, "RPBE": -0.24, "rev-vdW-DF2": -0.26, "HSE06": -0.24}, {"member": "6.0 per nm², or 3 for each (1×1) cell of the unreconstructed face", "note": "Its own record lists a doubt.", "r²SCAN+rVV10": -0.33, "RPBE": -0.31, "rev-vdW-DF2": -0.34, "HSE06": -0.31}], "agreement": {"margin": 0.03, "all methods": {"on_each_member's_sign": {"agree": 4, "disagree": 0}, "on_each_pair's_order": {"agree": 6, "disagree": 0}}, "RPBE against r²SCAN+rVV10": {"on_each_member's_sign": {"agree": 4, "disagree": 0}, "on_each_pair's_order": {"agree": 6, "disagree": 0}, "mean_difference": 0.0125, "mean_absolute_difference_as_percent_of_the_mean_size": 6.5, "mean_absolute_difference_in_changes_between_members_as_percent_of_their_mean_size": 7.1}, "rev-vdW-DF2 against r²SCAN+rVV10": {"on_each_member's_sign": {"agree": 4, "disagree": 0}, "on_each_pair's_order": {"agree": 6, "disagree": 0}, "mean_difference": -0.0025, "mean_absolute_difference_as_percent_of_the_mean_size": 1.3, "mean_absolute_difference_in_changes_between_members_as_percent_of_their_mean_size": 3.0}, "HSE06 against r²SCAN+rVV10": {"on_each_member's_sign": {"agree": 4, "disagree": 0}, "on_each_pair's_order": {"agree": 6, "disagree": 0}, "mean_difference": 0.0125, "mean_absolute_difference_as_percent_of_the_mean_size": 6.5, "mean_absolute_difference_in_changes_between_members_as_percent_of_their_mean_size": 7.1}}}]}